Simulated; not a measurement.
{"formula": "NaCaF3", "space_group": "Pnma", "property": "effective masses", "method": {"name": "r²SCAN without spin–orbit coupling or phonons, as the bare bands' conductivity masses, averaged over each edge's carriers at 300 K", "program": "The DFT code and BoltzTraP2 26.3.1", "known_error": "We have no test on bands as narrow as its holes', whose masses depend strongly on the functional, and whose real carriers often hop as small polarons, while in our tests the electrons' masses of 12 semiconductors were 8% off HSE06's."}, "notes": ["A carrier's mass is the harmonic mean over directions.", "The distance to the next band is the least at one k-point, among the states within 0.1 eV of the edge.", "The remaining notes are on the crystal's structure and ground state.", "The gap of a halide in r²SCAN is typically 25 to 35% too narrow, by our tests."], "values": {"electron_mass_mₑ": 0.58, "electron_masses_by_direction_mₑ": {"along b": 0.58, "along c": 0.59, "along a": 0.59}, "electron_density_of_states_mass_mₑ": 0.58, "effective_density_of_conduction_states_at_300_K_per_cm3": 1.1e+19, "conduction_bottom_at": "Γ", "distance_to_the_next_conduction_band_eV": 2.02, "hole_mass_mₑ": 9.1, "hole_masses_by_direction_mₑ": {"along b": 4.3, "along c": 18, "along a": 23}, "hole_density_of_states_mass_mₑ": 11, "effective_density_of_valence_states_at_300_K_per_cm3": 8.6e+20, "valence_top_at": "Γ", "distance_to_the_next_valence_band_eV": 0.0}, "structure": {"cell": {"a": 5.959, "b": 8.319, "c": 5.751}, "sites": [["Na", "4c", 0.0515, 0.25, 0.507], ["Ca", "4a", 0, 0, 0], ["F", "4c", 0.4189, 0.25, 0.366], ["F", "8d", 0.1818, 0.5709, 0.323]], "relaxed_in": "r²SCAN", "starting_structure": "a guess, made by putting other elements into another crystal's structure, and relaxing or resizing it with learned potentials"}, "ground_state": {"method": "r²SCAN", "program": "dft", "energy_above_hull_meV_per_atom": 70, "magnetic_order": "none"}, "run_times": {"this_property": ["r²SCAN single point with band energies, 5 runs (20 atoms, 36 k-points): from 11 s to 27 s (both of those: bands at 320 k-points) on 16 vCPUs, summing to 1.7 min.", "BoltzTraP2, band interpolation and Boltzmann transport (20 atoms, 16 bands, 356 irreducible k-points): 6 s on 4 vCPUs (AMD EPYC).", "Together these used 28 vCPU-minutes."]}}